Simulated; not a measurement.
{"material": "P6₄22 TaSi₂(10-10) on P31c Si₃N₄(10-10)", "family": "metals on semiconductors and insulators", "design": {"substrate": "Si3N4 P31c", "film": "TaSi2", "fit": 1}, "method": "One abrupt interface between two stoichiometric slabs in vacuum, at 0 K, with the film strained to the substrate. Indices are on the axes of each space group's standard setting. Each crystal was relaxed beforehand in r²SCAN+rVV10 in VASP. The learned potential PET-MAD ranked its faces and endings, and with D3 chose the arrangement, and but for magnetic metals and some other magnets set the film's thinning and inner displacements and each slab's far face, which DFT holds as they are. r²SCAN+rVV10 in our DFT code (PAW, 480 eV, dipole correction) relaxed up to 6 Å on each side of the interface, and the same atoms of each slab alone, for up to three pairs of endings. The values are those of the pair with the highest work of separation less the cost of its two cuts, which is the potential's less what the bare slabs gain in DFT. Band edges are those of the unstrained bulk crystals in HSE06, plus any spin–orbit shift from r²SCAN in VASP, lined up by the atoms' potentials in each slab's middle, and followed to the interface along any field there.", "check_against_measurements": {"summary": "The barriers were compared with published measurements on 249 pairs, whatever face was measured and with a pair's two barriers related by its measured gap, and were 0.45 eV off for electrons and 0.53 for holes (root mean square), with the largest misses on wide gaps. Their differences between two substrates under one metal beat predicting none, though for electrons only narrowly without the gaps of over 5 eV, but those between two metals on one substrate didn't: they were 0.44 eV off against 0.38, though 70% of those measured at 0.2 eV or more had the right sign. The works were compared with those of 62 pairs, mostly from liquid drops on ceramics or glass and then raised by 28% (the median by which the solid metals' calculated surface energies exceed their liquids' measured surface tensions), and were 0.76 J/m² too high on average, most of all on nitrides, SiC and diamond, and their differences were worse than predicting none (1.04 against 0.54 J/m²). The dipole is unchecked. Where two metals' barriers were calculated to differ by 0.65 eV or more, the measured difference was typically a third of that, so a ranking of metals is the calculation's, and may not hold in real contacts. The 25 electron barriers that were calculated at 0.6 eV or less, with 1.5 eV or more for holes, were 0.5 eV too low on average. About a fifth of the library was added after this comparison: most of its magnets, ordered alloys and semimetals, every crystal of over 24 atoms, and those with Pr, Nd or a noble gas. Eleven electron barriers with those metals, seven of them Cr's, were then 0.77 eV off, or 0.43 without Cr on BN, which was 2.2 eV too low. Three more were stopped unfinished.", "properties": {"electron barrier": {"bar": "missed, with an error in a change of substrate of 0.63 eV, against a bar of 0.40 and 1.31 for predicting no change", "least_change_taken_as_resolved": "0.65 eV"}, "hole barrier": {"bar": "missed, with an error in a change of substrate of 0.80 eV, against a bar of 0.40 and 1.71 for predicting no change", "least_change_taken_as_resolved": "0.8 eV"}}, "failed": {"a barrier's change between two metals on one substrate": "an error of 0.44 eV, against a bar of 0.40 and 0.38 for predicting no change", "work of separation": "an error in a change of 1.04 J/m², against a bar of 0.45 and 0.54 for predicting no change"}}, "known_limit": "Against measurements of liquid metals on crystals with a gap, this method's works of separation did worse than predicting no change. They are those of ideal, clean faces, and can be many times the measured ones, above all on diamond, SiC and nitrides.", "warnings": ["Only those faces of Si₃N₄ that have small cells were tried, so it may have one of lower energy.", "Nothing tests how far the two crystals would react in time, or whether this interface could be grown. Other faces, endings or oxygen contents can give very different values."], "caution": "Some of these results are doubtful; see the notes after them.", "substrate": {"formula": "Si3N4", "space_group": "P31c", "lattice_lengths_A": [7.744, 7.744, 5.614], "face": "(10-10)", "cells_in_the_ending": 1, "outer_planes_before_relaxing": "Si, SiN at 0.7 Å, N₄ at 1.2 Å, Si at 1.7 Å (the cut goes through a plane of Si₂, and leaves it partly filled, with Si)", "on_the_relaxed_bare_face": "each element's outermost atom lies at a depth of 0.0 Å for Si and 0.1 Å for N", "hse06_gap_eV": 6.14, "r2scan_rvv10_gap_without_spin_orbit_coupling_eV": 5.31, "spin_orbit_coupling_included": false, "bare_ionisation_energy_eV": 6.66, "bare_electron_affinity_eV": 0.52}, "film": {"formula": "TaSi2", "space_group": "P6_422", "lattice_lengths_A": [4.767, 4.767, 6.553], "face": "(10-10)", "cells_in_the_ending": 1, "outer_planes_before_relaxing": "Ta, Si₂ at 0.7 Å, Si at 1.3 Å, Ta₂ at 2.1 Å", "on_the_relaxed_bare_face": "each element's outermost atom lies at a depth of 0.0 Å for Ta and 0.4 Å for Si", "note": "The lattice lengths are the unstrained crystal's, and the bare levels the strained film's.", "bare_work_function_eV": 3.81}, "fit": "4 cells of TaSi₂(10-10) on 3 of Si₃N₄(10-10), with [1-210] along [1-213], in 130.4 Å² and 360 atoms; the film is strained by +4.4% and +0.0% in the plane and −0.8% along its normal", "values": {"electron_barrier_eV": 3.48, "hole_barrier_eV": 2.66, "work_of_separation_J_per_m2": 2.54, "shortest_distance_across_A": 1.74, "interface_dipole_eV": -0.19}, "standard_errors": {"work_of_separation_J_per_m2": 0.04, "electron_barrier_eV": 0.18, "hole_barrier_eV": 0.18, "interface_dipole_eV": 0.13, "shortest_distance_across_A": 0.01}, "definitions": {"electron_barrier_eV": "The substrate's conduction edge less the Fermi level.", "hole_barrier_eV": "The Fermi level less the substrate's valence edge.", "work_of_separation_J_per_m2": "The energy to part the interface into two relaxed slabs, with the film still strained.", "shortest_distance_across_A": "The shortest distance between an atom of the substrate and one of the film.", "interface_dipole_eV": "How far joining raises the film's levels against the substrate's, from where a common vacuum level puts them.", "standard_errors": "Rough allowances for tied endings, a field in a slab, charge in r²SCAN's bands or a semimetal's gap on the k-mesh. They aren't statistical, and leave out the method's own error."}, "search": ["the learned potential PET-MAD, with D3's dispersion, relaxed 32 placings of 4 pairs of endings, and has a work of separation of 2.77 J/m² for this one", "Si₃N₄ ends, before relaxing and in one cell of its face, in Si, SiN at 0.7 Å, N₄ at 1.2 Å, Si at 1.7 Å (the cut goes through a plane of Si₂, and leaves it partly filled, with Si)", "TaSi₂ ends, before relaxing and in one cell of its face, in Ta, Si₂ at 0.7 Å, Si at 1.3 Å, Ta₂ at 2.1 Å", "TaSi₂ is chiral, and the search may have laid it in either hand"], "other_endings": ["in the same DFT with TaSi₂ ending in Si₂, Si at 0.7 Å, Ta₂ at 1.4 Å, Si at 2.2 Å, which ranks 0.03 J/m² behind: electron barrier 3.84 eV, hole barrier 2.30 eV, dipole +0.07 eV and work of separation 2.46 J/m², with a bare work function of 4.43 eV for TaSi₂ and Si–N nearest across (its joined cell's furthest atom, of Si, moved 2.48 Å; less sure, for states deep in a bare slab's gap and a rearranged joined cell)", "in the same DFT with Si₃N₄ ending in N₂, Si₂N at 0.5 Å, Si at 1.1 Å, Si at 1.7 Å (the cut goes through a plane of N₄, and leaves it partly filled, with N₂), which ranks 0.11 J/m² behind: electron barrier 4.08 eV, hole barrier 2.06 eV, dipole −2.56 eV and work of separation 2.65 J/m², with a bare ionisation energy of 8.43 eV for Si₃N₄ and Si–N nearest across (its joined cell's furthest atom, of Ta, moved 1.65 Å; less sure, for a rearranged joined cell and a rearranged bare slab)", "another pair of endings ties with the first, in this ranking or in the potential's alone, so its values could have come first"], "bonding": "shortest distance across 1.74 Å (Si–N, the film's atom first); contacts within 1.17 times their covalent radii and 0.7 Å of both atoms' shortest: Si–N 3.1 per nm² at 1.74–1.97 Å, Ta–N 6.1 per nm² at 2.03–2.64 Å, Si–Si 4.6 per nm² at 2.20–2.49 Å, Ta–Si 4.6 per nm² at 2.70–2.84 Å", "structure": {"cell_A": [[5.614, 7.744, 0.0], [-11.227, 7.744, 0.0], [0.0, 0.0, 44.8]], "symbols": "Si Si N N N N N Si Si Si Si N N N N N N Si Si Si Si N N N N N Si Si Si Si N N N N N Si Si Si Si N N N N N N Si Si Si Si N N N N N Si Si Si Si N N N N N Si Si Si Si N N N N N N Si Si Si Si N N N N N Si Si Si Si N N N N N Si Si Si Si N N N N N N Si Si Si Si N N N N N Si Si Si Si N N N N N Si Si Si Si N N N N N N Si Si Si Si N N N N N Si Si Si Si N N N N N Si Si Si Si N N N N N N Si Si Si Si N N N N N Si Si Si Si N N N N N Si Si Si Si N N N N N N Si Si Si Si N N N N N Si Si Si Si N N N N N Si Si Si Si N N N N N N Si Si Si Si N N N N N Si Si Si Si N N N N N Si Si Si Si N N N N N N Si Si Si Si N N N N N Si Si Si Si Si Ta Ta Si Si Si Ta Si Si Si Ta Ta Si Si Si Ta Si Si Si Ta Ta Si Si Si Ta Si Si Si Ta Ta Si Si Si Ta Si Si Si Ta Ta Si Si Si Ta Si Si Si Ta Ta Si Si Si Ta Si Si Si Ta Ta Si Si Si Ta Si Si Si Ta Ta Si Si Si Ta Si Si Si Ta Ta Si Si Si Ta Si Si Si Ta Ta Si Si Si Ta Si Si Si Ta Ta Si Si Si Ta Si Si Si Ta Ta Si Si Si Ta", "substrate_atoms": 252, "positions_from_the_learned_potential_A": [[-0.04, 8.5, 6.79], [-2.97, 10.08, 7.42], [-4.02, 8.8, 6.94], [-1.34, 9.38, 7.27], [-3.43, 11.58, 7.07], [-5.53, 14.63, 7.29], [-8.28, 6.31, 7.64], [-9.55, 7.31, 7.9], [-6.77, 6.42, 8.4], [-1.21, 9.33, 9.08], [-2.96, 12.46, 8.39], [-6.88, 4.86, 9.08], [-2.72, 10.05, 9.23], [-9.64, 7.73, 9.57], [-6.77, 7.7, 9.58], [-5.45, 10.17, 9.57], [-4.15, 12.72, 9.7], [-5.64, 4.11, 10.01], [-4.01, 9.36, 10.1], [-4.0, 14.16, 10.65], [-6.79, 7.4, 11.25], [-5.39, 14.25, 11.67], [-8.21, 6.5, 11.65], [-0.32, 11.62, 11.74], [-4.08, 9.43, 11.82], [-1.28, 8.9, 12.12], [-0.0, 10.05, 12.39], [-5.61, 5.22, 12.78], [-2.81, 9.09, 12.94], [-8.42, 6.17, 13.33], [-4.08, 12.77, 13.6], [-6.89, 5.56, 13.9], [-8.74, 7.74, 13.98], [-5.4, 10.41, 14.08], [-2.59, 10.37, 14.1], [-3.97, 11.3, 14.51], [-1.17, 10.3, 15.09], [-6.78, 5.5, 15.64], [-2.81, 7.97, 15.66], [-1.28, 8.77, 15.91], [-8.2, 6.32, 16.19], [-3.97, 11.62, 16.21], [-1.16, 11.62, 16.21], [-5.4, 14.07, 16.23], [-4.08, 8.77, 16.52], [-0.0, 7.97, 16.76], [-3.97, 13.24, 16.79], [-3.97, 10.3, 17.34], [-1.17, 11.3, 17.91], [-5.4, 10.37, 18.33], [-2.59, 10.41, 18.35], [-0.32, 7.74, 18.45], [-4.08, 13.3, 18.52], [-6.89, 5.03, 18.83], [-5.61, 6.17, 19.1], [-0.0, 9.09, 19.48], [-2.81, 12.97, 19.65], [-2.81, 10.05, 20.03], [-4.08, 8.9, 20.3], [-1.28, 9.42, 20.61], [-3.13, 11.63, 20.7], [-5.38, 14.26, 20.78], [-8.19, 6.5, 20.79], [-9.58, 7.42, 21.21], [-6.76, 6.46, 21.77], [-1.15, 9.37, 22.34], [-2.79, 11.89, 22.37], [-6.88, 4.96, 22.64], [-2.58, 10.24, 22.88], [-3.92, 7.73, 22.9], [-1.15, 7.72, 22.93], [-5.41, 10.27, 22.84], [-4.03, 12.69, 23.32], [-5.58, 4.15, 23.44], [-4.0, 9.38, 23.31], [-3.97, 14.24, 24.17], [-6.69, 7.47, 24.58], [-5.41, 14.27, 25.17], [-8.22, 6.86, 25.21], [-0.31, 11.68, 25.11], [-4.11, 9.51, 25.04], [-1.29, 9.1, 25.16], [0.09, 10.06, 25.58], [-2.59, 10.08, 25.75], [-5.66, 8.5, 6.79], [-8.59, 10.08, 7.42], [-9.63, 8.8, 6.94], [-6.95, 9.38, 7.27], [2.19, 3.83, 7.07], [0.08, 6.88, 7.29], [2.95, 6.31, 7.64], [1.68, 7.31, 7.9], [4.45, 6.42, 8.4], [-6.82, 9.33, 9.08], [2.66, 4.72, 8.39], [-6.88, 12.6, 9.08], [-8.33, 10.05, 9.23], [1.59, 7.73, 9.57], [4.46, 7.7, 9.58], [0.17, 2.43, 9.57], [1.47, 4.97, 9.7], [-5.64, 11.85, 10.01], [-9.63, 9.36, 10.1], [1.62, 6.41, 10.65], [4.44, 7.4, 11.25], [0.22, 6.51, 11.67], [3.02, 6.5, 11.65], [-5.93, 11.62, 11.74], [-9.7, 9.43, 11.82], [-6.89, 8.9, 12.12], [-5.61, 10.05, 12.39], [-5.61, 12.97, 12.78], [-8.42, 9.09, 12.94], [2.81, 6.17, 13.33], [1.53, 5.03, 13.6], [-6.89, 13.3, 13.9], [2.49, 7.74, 13.98], [0.22, 2.66, 14.08], [-8.2, 10.37, 14.1], [1.64, 3.56, 14.51], [-6.78, 10.3, 15.09], [-6.78, 13.24, 15.64], [-8.42, 7.97, 15.66], [-6.89, 8.77, 15.91], [3.02, 6.32, 16.19], [1.64, 3.87, 16.21], [-6.78, 11.62, 16.21], [0.22, 6.32, 16.23], [-9.7, 8.77, 16.52], [-5.61, 7.97, 16.76], [1.64, 5.5, 16.79], [1.64, 2.56, 17.34], [-6.78, 11.3, 17.91], [0.22, 2.63, 18.33], [-8.2, 10.41, 18.35], [-5.93, 7.74, 18.45], [1.53, 5.56, 18.52], [-6.89, 12.77, 18.83], [-5.61, 13.92, 19.1], [-5.61, 9.09, 19.48], [2.81, 5.22, 19.65], [-8.42, 10.05, 20.03], [-9.7, 8.9, 20.3], [-6.9, 9.43, 20.6], [2.48, 3.89, 20.71], [0.23, 6.51, 20.79], [3.03, 6.51, 20.79], [1.64, 7.42, 21.2], [4.45, 6.46, 21.77], [-6.8, 9.41, 22.32], [2.79, 4.15, 22.4], [-6.9, 12.71, 22.64], [-8.22, 10.23, 22.9], [-9.58, 7.71, 22.9], [-6.75, 7.77, 22.87], [0.23, 2.5, 22.89], [1.55, 4.98, 23.35], [-5.6, 11.91, 23.44], [-9.61, 9.35, 23.41], [1.58, 6.54, 24.15], [4.44, 7.37, 24.54], [0.23, 6.75, 25.27], [2.9, 6.89, 25.16], [-5.98, 11.67, 25.1], [-9.79, 9.22, 25.1], [-6.95, 9.0, 25.31], [-5.7, 10.09, 25.63], [-8.49, 8.56, 26.02], [-0.04, 0.75, 6.79], [-2.97, 2.34, 7.42], [1.6, 8.8, 6.94], [-1.34, 1.63, 7.27], [-3.43, 3.83, 7.07], [-5.53, 6.88, 7.29], [-2.66, 6.31, 7.64], [-3.93, 7.31, 7.9], [-1.16, 6.42, 8.4], [-1.21, 1.58, 9.08], [-2.96, 4.72, 8.39], [-1.27, 4.86, 9.08], [-2.72, 2.3, 9.23], [-4.03, 7.73, 9.57], [-1.15, 7.7, 9.58], [0.17, 10.17, 9.57], [-4.15, 4.97, 9.7], [-0.03, 4.11, 10.01], [1.6, 9.36, 10.1], [-4.0, 6.41, 10.65], [-1.17, 7.4, 11.25], [-5.39, 6.51, 11.67], [-2.6, 6.5, 11.65], [-0.32, 3.87, 11.74], [1.53, 9.43, 11.82], [-1.28, 1.16, 12.12], [-0.0, 2.3, 12.39], [-0.0, 5.22, 12.78], [2.81, 9.09, 12.94], [-2.81, 6.17, 13.33], [-4.08, 5.03, 13.6], [-1.28, 5.56, 13.9], [-3.12, 7.74, 13.98], [0.22, 10.41, 14.08], [-2.59, 2.63, 14.1], [-3.97, 3.56, 14.51], [-1.17, 2.56, 15.09], [-1.17, 5.5, 15.64], [2.81, 7.97, 15.66], [-1.28, 1.03, 15.91], [-2.59, 6.32, 16.19], [-3.97, 3.87, 16.21], [-1.16, 3.87, 16.21], [-5.4, 6.32, 16.23], [1.53, 8.77, 16.52], [-0.0, 0.22, 16.76], [-3.97, 5.5, 16.79], [1.64, 10.3, 17.34], [-1.17, 3.56, 17.91], [0.22, 10.37, 18.33], [-2.59, 2.66, 18.35], [5.3, 7.74, 18.45], [-4.08, 5.56, 18.52], [-1.28, 5.03, 18.83], [-0.0, 6.17, 19.1], [-0.0, 1.35, 19.48], [-2.81, 5.22, 19.65], [-2.81, 2.3, 20.03], [1.53, 8.9, 20.3], [-1.28, 1.69, 20.59], [-3.11, 3.88, 20.71], [-5.37, 6.52, 20.78], [-2.56, 6.48, 20.82], [-3.95, 7.41, 21.21], [-1.14, 6.42, 21.82], [-1.14, 1.66, 22.31], [-2.78, 4.13, 22.4], [-1.25, 4.93, 22.74], [-2.55, 2.48, 22.88], [1.61, 7.75, 22.89], [4.48, 7.77, 22.88], [0.24, 10.26, 22.85], [-4.05, 4.95, 23.29], [0.05, 4.1, 23.57], [1.65, 9.4, 23.37], [-3.95, 6.47, 24.16], [-1.2, 7.48, 24.65], [-5.25, 6.84, 25.18], [-2.61, 6.65, 25.28], [-0.06, 3.79, 25.26], [1.59, 9.45, 25.08], [-1.24, 1.0, 25.64], [0.01, 2.17, 25.8], [2.64, 8.53, 26.13], [-8.76, 9.85, 38.0], [-7.8, 6.66, 38.01], [-4.08, 8.26, 37.59], [-9.98, 7.9, 36.93], [-6.6, 8.62, 36.92], [-5.49, 6.32, 36.26], [-8.04, 6.73, 35.49], [-8.53, 9.79, 35.49], [-1.28, 12.13, 34.88], [-9.92, 7.99, 34.24], [-6.66, 8.54, 34.23], [-5.49, 6.33, 33.62], [-8.53, 9.88, 32.88], [-8.05, 6.65, 32.88], [-1.29, 12.13, 32.16], [-6.61, 8.63, 31.52], [-9.99, 7.89, 31.52], [-5.49, 6.31, 30.84], [-8.46, 9.96, 30.27], [-8.07, 6.6, 30.26], [-4.05, 8.23, 29.6], [-9.79, 7.97, 28.88], [-6.63, 8.54, 28.9], [-5.54, 6.34, 28.06], [-8.0, 6.51, 27.63], [-8.66, 10.13, 27.79], [-1.22, 12.06, 26.87], [-3.15, 5.98, 38.0], [-2.19, 2.79, 38.01], [1.54, 4.39, 37.59], [-4.36, 4.03, 36.93], [-0.99, 4.75, 36.92], [0.13, 2.45, 36.26], [-2.43, 2.86, 35.49], [-2.92, 5.92, 35.49], [4.34, 8.26, 34.88], [-4.31, 4.11, 34.24], [-1.05, 4.67, 34.23], [0.13, 2.45, 33.62], [-2.92, 6.0, 32.88], [-2.44, 2.78, 32.88], [4.34, 8.25, 32.15], [-1.0, 4.78, 31.48], [-4.36, 4.02, 31.51], [0.12, 2.46, 30.87], [-2.9, 6.05, 30.17], [-2.51, 2.76, 30.23], [1.49, 4.41, 29.61], [-4.42, 4.15, 28.88], [-1.02, 4.75, 28.76], [0.09, 2.39, 28.15], [-2.52, 2.87, 27.73], [-2.57, 6.14, 27.1], [5.0, 7.15, 27.33], [-5.96, 13.72, 38.0], [-5.0, 10.54, 38.01], [-1.27, 12.13, 37.59], [-7.17, 11.77, 36.93], [-3.79, 12.49, 36.92], [-2.68, 10.19, 36.26], [-5.23, 10.61, 35.49], [-5.73, 13.67, 35.49], [-4.08, 8.26, 34.88], [-7.11, 11.86, 34.24], [-3.85, 12.41, 34.23], [-2.68, 10.2, 33.62], [-5.72, 13.75, 32.88], [-5.25, 10.52, 32.88], [-4.08, 8.26, 32.14], [-3.82, 12.51, 31.49], [-7.15, 11.8, 31.5], [-2.71, 10.2, 30.88], [-5.66, 13.79, 30.13], [-5.33, 10.5, 30.27], [-1.36, 12.12, 29.64], [-7.18, 11.92, 28.82], [-3.86, 12.47, 28.75], [-2.73, 10.13, 28.12], [-5.19, 10.39, 27.81], [-5.52, 12.64, 26.48], [-4.12, 8.09, 26.8], [-0.34, 9.85, 38.0], [0.62, 6.66, 38.01], [4.34, 8.26, 37.59], [-1.55, 7.9, 36.93], [1.82, 8.62, 36.92], [2.93, 6.32, 36.26], [0.38, 6.73, 35.49], [-0.11, 9.79, 35.49], [1.53, 4.39, 34.88], [-1.5, 7.99, 34.24], [1.76, 8.54, 34.23], [2.94, 6.33, 33.62], [-0.11, 9.88, 32.88], [0.37, 6.65, 32.88], [1.52, 4.4, 32.14], [1.81, 8.63, 31.48], [-1.55, 7.89, 31.49], [2.91, 6.34, 30.84], [-0.05, 9.88, 30.27], [0.34, 6.64, 30.19], [4.37, 8.3, 29.66], [-1.48, 7.92, 28.85], [1.9, 8.53, 28.69], [2.69, 6.2, 28.01], [0.25, 6.75, 27.17], [-0.18, 9.93, 27.84], [1.14, 4.36, 26.88]], "relaxed_positions_A": [[-0.04, 8.5, 6.79], [-2.97, 10.08, 7.42], [-4.02, 8.8, 6.94], [-1.34, 9.38, 7.27], [-3.43, 11.58, 7.07], [-5.53, 14.63, 7.29], [-8.28, 6.31, 7.64], [-9.55, 7.31, 7.9], [-6.77, 6.42, 8.4], [-1.21, 9.33, 9.08], [-2.96, 12.46, 8.39], [-6.88, 4.86, 9.08], [-2.72, 10.05, 9.23], [-9.64, 7.73, 9.57], [-6.77, 7.7, 9.58], [-5.45, 10.17, 9.57], [-4.15, 12.72, 9.7], [-5.64, 4.11, 10.01], [-4.01, 9.36, 10.1], [-4.0, 14.16, 10.65], [-6.79, 7.4, 11.25], [-5.39, 14.25, 11.67], [-8.21, 6.5, 11.65], [-0.32, 11.62, 11.74], [-4.08, 9.43, 11.82], [-1.28, 8.9, 12.12], [-0.0, 10.05, 12.39], [-5.61, 5.22, 12.78], [-2.81, 9.09, 12.94], [-8.42, 6.17, 13.33], [-4.08, 12.77, 13.6], [-6.89, 5.56, 13.9], [-8.74, 7.74, 13.98], [-5.4, 10.41, 14.08], [-2.59, 10.37, 14.1], [-3.97, 11.3, 14.51], [-1.17, 10.3, 15.09], [-6.78, 5.5, 15.64], [-2.81, 7.97, 15.66], [-1.28, 8.77, 15.91], [-8.2, 6.32, 16.19], [-3.97, 11.62, 16.21], [-1.16, 11.62, 16.21], [-5.4, 14.07, 16.23], [-4.08, 8.77, 16.52], [-0.0, 7.97, 16.76], [-3.97, 13.24, 16.79], [-3.97, 10.3, 17.34], [-1.17, 11.3, 17.91], [-5.4, 10.37, 18.33], [-2.59, 10.41, 18.35], [-0.32, 7.74, 18.45], [-4.08, 13.3, 18.52], [-6.89, 5.03, 18.83], [-5.61, 6.17, 19.1], [-0.0, 9.09, 19.48], [-2.81, 12.97, 19.65], [-2.81, 10.05, 20.03], [-4.08, 8.9, 20.3], [-1.28, 9.41, 20.61], [-3.13, 11.62, 20.69], [-5.39, 14.27, 20.78], [-8.19, 6.51, 20.79], [-9.58, 7.42, 21.23], [-6.77, 6.45, 21.79], [-1.15, 9.37, 22.35], [-2.8, 11.87, 22.37], [-6.88, 4.94, 22.61], [-2.59, 10.22, 22.87], [-3.92, 7.72, 22.91], [-1.14, 7.72, 22.95], [-5.41, 10.24, 22.85], [-4.06, 12.67, 23.27], [-5.58, 4.15, 23.42], [-4.01, 9.36, 23.33], [-3.96, 14.18, 24.17], [-6.73, 7.41, 24.65], [-5.39, 14.32, 25.13], [-8.14, 6.51, 25.2], [-0.29, 11.7, 25.08], [-4.11, 9.47, 25.07], [-1.27, 9.12, 25.2], [0.11, 10.11, 25.61], [-2.6, 10.1, 25.77], [-5.66, 8.5, 6.79], [-8.59, 10.08, 7.42], [-9.63, 8.8, 6.94], [-6.95, 9.38, 7.27], [2.19, 3.83, 7.07], [0.08, 6.88, 7.29], [2.95, 6.31, 7.64], [1.68, 7.31, 7.9], [4.45, 6.42, 8.4], [-6.82, 9.33, 9.08], [2.66, 4.72, 8.39], [-6.88, 12.6, 9.08], [-8.33, 10.05, 9.23], [1.59, 7.73, 9.57], [4.46, 7.7, 9.58], [0.17, 2.43, 9.57], [1.47, 4.97, 9.7], [-5.64, 11.85, 10.01], [-9.63, 9.36, 10.1], [1.62, 6.41, 10.65], [4.44, 7.4, 11.25], [0.22, 6.51, 11.67], [3.02, 6.5, 11.65], [-5.93, 11.62, 11.74], [-9.7, 9.43, 11.82], [-6.89, 8.9, 12.12], [-5.61, 10.05, 12.39], [-5.61, 12.97, 12.78], [-8.42, 9.09, 12.94], [2.81, 6.17, 13.33], [1.53, 5.03, 13.6], [-6.89, 13.3, 13.9], [2.49, 7.74, 13.98], [0.22, 2.66, 14.08], [-8.2, 10.37, 14.1], [1.64, 3.56, 14.51], [-6.78, 10.3, 15.09], [-6.78, 13.24, 15.64], [-8.42, 7.97, 15.66], [-6.89, 8.77, 15.91], [3.02, 6.32, 16.19], [1.64, 3.87, 16.21], [-6.78, 11.62, 16.21], [0.22, 6.32, 16.23], [-9.7, 8.77, 16.52], [-5.61, 7.97, 16.76], [1.64, 5.5, 16.79], [1.64, 2.56, 17.34], [-6.78, 11.3, 17.91], [0.22, 2.63, 18.33], [-8.2, 10.41, 18.35], [-5.93, 7.74, 18.45], [1.53, 5.56, 18.52], [-6.89, 12.77, 18.83], [-5.61, 13.92, 19.1], [-5.61, 9.09, 19.48], [2.81, 5.22, 19.65], [-8.42, 10.05, 20.03], [-9.7, 8.9, 20.3], [-6.9, 9.42, 20.61], [2.49, 3.88, 20.71], [0.22, 6.52, 20.79], [3.03, 6.52, 20.79], [1.64, 7.42, 21.21], [4.44, 6.46, 21.77], [-6.81, 9.38, 22.34], [2.79, 4.14, 22.41], [-6.9, 12.71, 22.63], [-8.22, 10.22, 22.91], [-9.55, 7.71, 22.93], [-6.76, 7.74, 22.93], [0.24, 2.5, 22.89], [1.55, 4.99, 23.34], [-5.6, 11.89, 23.43], [-9.61, 9.36, 23.46], [1.6, 6.56, 24.16], [4.46, 7.42, 24.56], [0.27, 6.74, 25.32], [2.92, 6.94, 25.17], [-5.97, 11.64, 25.08], [-9.79, 9.28, 25.15], [-6.99, 8.94, 25.4], [-5.7, 10.05, 25.65], [-8.51, 8.98, 26.26], [-0.04, 0.75, 6.79], [-2.97, 2.34, 7.42], [1.6, 8.8, 6.94], [-1.34, 1.63, 7.27], [-3.43, 3.83, 7.07], [-5.53, 6.88, 7.29], [-2.66, 6.31, 7.64], [-3.93, 7.31, 7.9], [-1.16, 6.42, 8.4], [-1.21, 1.58, 9.08], [-2.96, 4.72, 8.39], [-1.27, 4.86, 9.08], [-2.72, 2.3, 9.23], [-4.03, 7.73, 9.57], [-1.15, 7.7, 9.58], [0.17, 10.17, 9.57], [-4.15, 4.97, 9.7], [-0.03, 4.11, 10.01], [1.6, 9.36, 10.1], [-4.0, 6.41, 10.65], [-1.17, 7.4, 11.25], [-5.39, 6.51, 11.67], [-2.6, 6.5, 11.65], [-0.32, 3.87, 11.74], [1.53, 9.43, 11.82], [-1.28, 1.16, 12.12], [-0.0, 2.3, 12.39], [-0.0, 5.22, 12.78], [2.81, 9.09, 12.94], [-2.81, 6.17, 13.33], [-4.08, 5.03, 13.6], [-1.28, 5.56, 13.9], [-3.12, 7.74, 13.98], [0.22, 10.41, 14.08], [-2.59, 2.63, 14.1], [-3.97, 3.56, 14.51], [-1.17, 2.56, 15.09], [-1.17, 5.5, 15.64], [2.81, 7.97, 15.66], [-1.28, 1.03, 15.91], [-2.59, 6.32, 16.19], [-3.97, 3.87, 16.21], [-1.16, 3.87, 16.21], [-5.4, 6.32, 16.23], [1.53, 8.77, 16.52], [-0.0, 0.22, 16.76], [-3.97, 5.5, 16.79], [1.64, 10.3, 17.34], [-1.17, 3.56, 17.91], [0.22, 10.37, 18.33], [-2.59, 2.66, 18.35], [5.3, 7.74, 18.45], [-4.08, 5.56, 18.52], [-1.28, 5.03, 18.83], [-0.0, 6.17, 19.1], [-0.0, 1.35, 19.48], [-2.81, 5.22, 19.65], [-2.81, 2.3, 20.03], [1.53, 8.9, 20.3], [-1.28, 1.69, 20.59], [-3.11, 3.88, 20.7], [-5.38, 6.53, 20.78], [-2.56, 6.49, 20.81], [-3.95, 7.41, 21.21], [-1.15, 6.43, 21.82], [-1.14, 1.68, 22.31], [-2.78, 4.14, 22.39], [-1.25, 4.93, 22.7], [-2.55, 2.49, 22.87], [1.62, 7.76, 22.89], [4.47, 7.79, 22.88], [0.25, 10.26, 22.84], [-4.04, 4.96, 23.28], [0.04, 4.11, 23.55], [1.66, 9.4, 23.38], [-3.94, 6.47, 24.18], [-1.18, 7.5, 24.68], [-5.23, 6.85, 25.22], [-2.6, 6.68, 25.3], [-0.14, 3.84, 25.23], [1.61, 9.46, 25.09], [-1.21, 1.0, 25.71], [-0.0, 2.25, 25.87], [2.67, 8.56, 26.16], [-8.74, 10.11, 38.04], [-7.78, 6.93, 38.05], [-4.06, 8.52, 37.63], [-9.96, 8.16, 36.97], [-6.58, 8.88, 36.96], [-5.47, 6.58, 36.3], [-8.02, 6.99, 35.53], [-8.52, 10.05, 35.53], [-1.26, 12.4, 34.92], [-9.9, 8.25, 34.28], [-6.64, 8.8, 34.28], [-5.47, 6.59, 33.66], [-8.51, 10.14, 32.92], [-8.04, 6.91, 32.92], [-1.27, 12.39, 32.18], [-6.63, 8.87, 31.54], [-9.94, 8.15, 31.5], [-5.5, 6.59, 30.85], [-8.46, 10.24, 30.27], [-8.06, 6.82, 30.18], [-4.05, 8.46, 29.6], [-9.74, 8.24, 28.79], [-6.65, 8.83, 28.95], [-5.83, 6.57, 28.09], [-8.38, 6.64, 27.11], [-8.64, 10.59, 27.76], [-1.3, 12.26, 26.74], [-3.13, 6.24, 38.04], [-2.17, 3.05, 38.05], [1.55, 4.65, 37.63], [-4.34, 4.29, 36.97], [-0.97, 5.01, 36.96], [0.15, 2.71, 36.3], [-2.41, 3.12, 35.53], [-2.9, 6.18, 35.53], [4.36, 8.52, 34.92], [-4.29, 4.38, 34.28], [-1.03, 4.93, 34.28], [0.15, 2.72, 33.66], [-2.9, 6.26, 32.92], [-2.42, 3.04, 32.92], [4.38, 8.52, 32.16], [-0.98, 5.02, 31.51], [-4.31, 4.3, 31.49], [0.14, 2.71, 30.86], [-2.89, 6.3, 30.18], [-2.47, 3.0, 30.16], [1.57, 4.69, 29.61], [-4.4, 4.45, 28.8], [-0.91, 4.99, 28.79], [0.14, 2.7, 28.13], [-2.49, 3.17, 27.64], [-2.49, 6.16, 27.13], [5.23, 6.99, 27.23], [-5.94, 13.99, 38.04], [-4.98, 10.8, 38.05], [-1.25, 12.39, 37.63], [-7.15, 12.03, 36.97], [-3.77, 12.76, 36.96], [-2.66, 10.46, 36.3], [-5.22, 10.87, 35.53], [-5.71, 13.93, 35.53], [-4.06, 8.52, 34.92], [-7.1, 12.12, 34.28], [-3.84, 12.67, 34.28], [-2.66, 10.46, 33.66], [-5.71, 14.01, 32.92], [-5.23, 10.78, 32.92], [-4.07, 8.5, 32.19], [-3.79, 12.76, 31.49], [-7.11, 12.08, 31.53], [-2.68, 10.43, 30.88], [-5.63, 14.08, 30.09], [-5.31, 10.72, 30.29], [-1.32, 12.38, 29.61], [-7.07, 12.19, 28.84], [-3.8, 12.63, 28.71], [-2.65, 10.33, 28.1], [-5.11, 10.47, 27.82], [-5.62, 12.41, 26.6], [-4.09, 8.03, 26.83], [-0.32, 10.11, 38.04], [0.64, 6.93, 38.05], [4.36, 8.52, 37.63], [-1.54, 8.16, 36.97], [1.84, 8.88, 36.96], [2.95, 6.58, 36.3], [0.4, 6.99, 35.53], [-0.1, 10.05, 35.53], [1.55, 4.65, 34.92], [-1.48, 8.25, 34.28], [1.78, 8.8, 34.28], [2.95, 6.59, 33.66], [-0.09, 10.14, 32.92], [0.38, 6.91, 32.92], [1.56, 4.66, 32.18], [1.83, 8.9, 31.51], [-1.53, 8.13, 31.51], [2.95, 6.62, 30.84], [-0.04, 10.16, 30.27], [0.35, 6.88, 30.23], [4.41, 8.53, 29.54], [-1.46, 8.14, 28.85], [1.85, 8.79, 28.73], [2.73, 6.46, 28.06], [0.32, 7.01, 27.27], [-0.17, 10.24, 27.83], [1.02, 4.67, 26.77]], "largest_force_eV_per_A": 0.018}, "notes_on_the_results": {"warnings": ["Alone, the slab of Si₃N₄ has states deep in its gap, as a face that isn't fully reconstructed does. Its bare levels, the dipole and the work may therefore be far from a real surface's, and so may the line-up where the crystals hardly bond.", "The joined cell has rearranged, moving an atom of Ta in TaSi₂ by 1.8 Å, and another search could end elsewhere."]}, "run_times": ["structure search with the learned potential PET-MAD and D3 (360 atoms): 2,470 s on 16 vCPUs (AMD EPYC).", "r²SCAN+rVV10 potentials and edges of a bulk crystal in our DFT code (28 atoms): 8 s on 16 vCPUs (AMD EPYC).", "HSE06 band edges of a bulk crystal in our DFT code (28 atoms): 12 s on 16 vCPUs (AMD EPYC).", "r²SCAN+rVV10 relaxation of a slab in our DFT code, 8 runs (108 to 360 atoms): 73 to 2,748 s each on 16 vCPUs (AMD EPYC).", "r²SCAN+rVV10 single point of a slab in our DFT code, 3 runs (360 atoms): 373 to 676 s each on 60 vCPUs (AMD EPYC, Intel Xeon).", "r²SCAN+rVV10 single point of a slab in our DFT code, 4 runs (108 to 252 atoms): 50 to 439 s each on 16 vCPUs (AMD EPYC, Intel Xeon)."]}